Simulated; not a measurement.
{"material": "Cmcm CaTi₂O₄(001) on P2₁3 RuSi(100)", "family": "metals on semiconductors and insulators", "design": {"substrate": "RuSi", "film": "CaTi2O4", "fit": 1}, "method": "One abrupt interface between two stoichiometric slabs in vacuum, at 0 K, with the film strained to the substrate. Indices are on the axes of each space group's standard setting. Each crystal was relaxed beforehand in r²SCAN+rVV10 in VASP. The learned potential PET-MAD ranked its faces and endings, and with D3 chose the arrangement, and but for magnetic metals and some other magnets set the film's thinning and inner displacements and each slab's far face, which DFT holds as they are. r²SCAN+rVV10 in our DFT code (PAW, 480 eV, dipole correction) relaxed up to 6 Å on each side of the interface, and the same atoms of each slab alone, for up to three pairs of endings. The values are those of the pair with the highest work of separation less the cost of its two cuts, which is the potential's less what the bare slabs gain in DFT. Band edges are those of the unstrained bulk crystals in HSE06, plus any spin–orbit shift from r²SCAN in VASP, lined up by the atoms' potentials in each slab's middle, and followed to the interface along any field there.", "check_against_measurements": {"summary": "The barriers were compared with published measurements on 249 pairs, whatever face was measured and with a pair's two barriers related by its measured gap, and were 0.45 eV off for electrons and 0.53 for holes (root mean square), with the largest misses on wide gaps. Their differences between two substrates under one metal beat predicting none, though for electrons only narrowly without the gaps of over 5 eV, but those between two metals on one substrate didn't: they were 0.44 eV off against 0.38, though 70% of those measured at 0.2 eV or more had the right sign. The works were compared with those of 62 pairs, mostly from liquid drops on ceramics or glass and then raised by 28% (the median by which the solid metals' calculated surface energies exceed their liquids' measured surface tensions), and were 0.76 J/m² too high on average, most of all on nitrides, SiC and diamond, and their differences were worse than predicting none (1.04 against 0.54 J/m²). The dipole is unchecked. Where two metals' barriers were calculated to differ by 0.65 eV or more, the measured difference was typically a third of that, so a ranking of metals is the calculation's, and may not hold in real contacts. The 25 electron barriers that were calculated at 0.6 eV or less, with 1.5 eV or more for holes, were 0.5 eV too low on average. About a fifth of the library was added after this comparison: most of its magnets, ordered alloys and semimetals, every crystal of over 24 atoms, and those with Pr, Nd or a noble gas. Eleven electron barriers with those metals, seven of them Cr's, were then 0.77 eV off, or 0.43 without Cr on BN, which was 2.2 eV too low. Three more were stopped unfinished.", "properties": {"electron barrier": {"bar": "missed, with an error in a change of substrate of 0.63 eV, against a bar of 0.40 and 1.31 for predicting no change", "least_change_taken_as_resolved": "0.65 eV"}, "hole barrier": {"bar": "missed, with an error in a change of substrate of 0.80 eV, against a bar of 0.40 and 1.71 for predicting no change", "least_change_taken_as_resolved": "0.8 eV"}}, "failed": {"a barrier's change between two metals on one substrate": "an error of 0.44 eV, against a bar of 0.40 and 0.38 for predicting no change", "work of separation": "an error in a change of 1.04 J/m², against a bar of 0.45 and 0.54 for predicting no change"}}, "known_limit": "Against measurements of liquid metals on crystals with a gap, this method's works of separation did worse than predicting no change. They are those of ideal, clean faces, and can be many times the measured ones, above all on diamond, SiC and nitrides.", "warnings": ["Nothing tests how far the two crystals would react in time, or whether this interface could be grown. Other faces, endings or oxygen contents can give very different values."], "caution": "Some of these results are doubtful; see the notes after them.", "substrate": {"formula": "RuSi", "space_group": "P2_13", "lattice_lengths_A": [4.701, 4.701, 4.701], "face": "(100)", "cells_in_the_ending": 1, "outer_planes_before_relaxing": "RuSi, RuSi at 1.1 Å, RuSi at 2.4 Å", "on_the_relaxed_bare_face": "each element's outermost atom lies at a depth of 0.0 Å for Ru and 0.1 Å for Si", "hse06_gap_eV": 0.7, "r2scan_rvv10_gap_without_spin_orbit_coupling_eV": 0.3, "spin_orbit_coupling_included": true, "bare_ionisation_energy_eV": 4.97, "bare_electron_affinity_eV": 4.27}, "film": {"formula": "CaTi2O4", "space_group": "Cmcm", "lattice_lengths_A": [3.07, 9.7, 10.027], "face": "(001)", "cells_in_the_ending": 1, "outer_planes_before_relaxing": "O, Ti at 0.4 Å, O at 1.1 Å, Ti at 1.7 Å", "on_the_relaxed_bare_face": "each element's outermost atom lies at a depth of 0.0 Å for O, 0.6 Å for Ti and 3.6 Å for Ca", "note": "The lattice lengths are the unstrained crystal's, and the bare levels the strained film's.", "bare_work_function_eV": 2.86}, "fit": "3 cells of CaTi₂O₄(001) on 2 of RuSi(100), with [3-10] along [011], in 44.2 Å² and 143 atoms; the film is strained by +2.1% and −3.1% in the plane and +0.8% along its normal", "values": {"electron_barrier_eV": 0.44, "hole_barrier_eV": 0.25, "work_of_separation_J_per_m2": 2.2, "shortest_distance_across_A": 2.04, "interface_dipole_eV": -1.86}, "standard_errors": {"work_of_separation_J_per_m2": 0.01, "electron_barrier_eV": 0.2, "hole_barrier_eV": 0.2, "interface_dipole_eV": 0.25, "shortest_distance_across_A": 0.1}, "definitions": {"electron_barrier_eV": "The substrate's conduction edge less the Fermi level.", "hole_barrier_eV": "The Fermi level less the substrate's valence edge.", "work_of_separation_J_per_m2": "The energy to part the interface into two relaxed slabs, with the film still strained.", "shortest_distance_across_A": "The shortest distance between an atom of the substrate and one of the film.", "interface_dipole_eV": "How far joining raises the film's levels against the substrate's, from where a common vacuum level puts them.", "standard_errors": "Rough allowances for tied endings, a field in a slab, charge in r²SCAN's bands or a semimetal's gap on the k-mesh. They aren't statistical, and leave out the method's own error."}, "search": ["the learned potential PET-MAD, with D3's dispersion, relaxed 128 placings of 2 pairs of endings, and has a work of separation of 2.19 J/m² for this one", "RuSi ends, before relaxing and in one cell of its face, in RuSi, RuSi at 1.1 Å, RuSi at 2.4 Å", "CaTi₂O₄ ends, before relaxing and in one cell of its face, in O, Ti at 0.4 Å, O at 1.1 Å, Ti at 1.7 Å"], "other_endings": ["in the same DFT with CaTi₂O₄ ending in CaO, O at 1.4 Å, Ti at 1.9 Å, O at 2.5 Å, which ranks 0.04 J/m² behind: electron barrier 0.44 eV, hole barrier 0.26 eV, dipole −2.15 eV and work of separation 2.18 J/m², with a bare work function of 2.56 eV for CaTi₂O₄ and O–Ru nearest across (its joined cell's furthest atom, of O, moved 0.50 Å; less sure, for charge in r²SCAN's own bands and states deep in a bare slab's gap)", "another pair of endings ties with the first, in this ranking or in the potential's alone, so its values could have come first"], "bonding": "shortest distance across 2.04 Å (O–Ru, the film's atom first); contacts within 1.17 times their covalent radii and 0.7 Å of both atoms' shortest: O–Ru 4.5 per nm² at 2.04–2.11 Å, Ti–Ru 6.8 per nm² at 2.51–3.55 Å, Ti–Si 6.8 per nm² at 2.89–3.04 Å", "structure": {"cell_A": [[4.701, 4.701, 0.0], [-4.701, 4.701, 0.0], [0.0, 0.0, 50.4]], "symbols": "Ru Si Si Ru Ru Si Si Ru Ru Si Si Ru Ru Si Si Ru Ru Si Si Ru Ru Si Si Ru Ru Si Si Ru Ru Si Si Ru Ru Si Si Ru Ru Si Si Ru Ru Si Si Ru Ru Si Si Ru Ru Si Si Ru Ru Si Si Ru Ru Si Si Ru Ru Si Si Ru Ru Si Si Ru Ru Si Si Ru Ru Si Si Ru Ru Si Si Ru Ca O O Ti O Ti O Ca O O Ti O Ti O Ca O O Ti O Ti O Ca O O Ti O Ti O Ca O O Ti O Ti O Ca O O Ti O Ti O Ca O O Ti O Ti O Ca O O Ti O Ti O Ca O O Ti O Ti O", "substrate_atoms": 80, "positions_from_the_learned_potential_A": [[0.49, 2.01, 6.59], [-1.82, 7.5, 6.62], [0.42, 4.34, 7.32], [-1.85, 5.18, 7.47], [1.84, 2.91, 8.81], [-0.42, 6.64, 8.81], [-2.75, 5.13, 9.69], [-0.55, 8.85, 9.83], [0.55, 1.79, 11.05], [-1.93, 7.47, 11.2], [0.41, 4.29, 12.02], [-1.79, 5.27, 12.17], [1.79, 2.92, 13.39], [-0.41, 6.64, 13.54], [-2.76, 5.11, 14.37], [4.14, 4.14, 14.52], [0.56, 1.79, 15.74], [2.76, 2.76, 15.89], [0.41, 4.29, 16.72], [-1.79, 5.27, 16.87], [1.79, 2.92, 18.09], [-0.41, 6.64, 18.24], [-2.76, 5.11, 19.07], [4.14, 4.14, 19.22], [0.56, 1.79, 20.44], [2.76, 2.76, 20.6], [0.41, 4.29, 21.42], [-1.79, 5.27, 21.57], [1.79, 2.92, 22.79], [-0.41, 6.64, 22.95], [-2.77, 5.12, 23.76], [4.14, 4.14, 23.91], [0.56, 1.79, 25.15], [2.76, 2.77, 25.28], [0.43, 4.29, 26.12], [-1.8, 5.26, 26.18], [1.88, 2.86, 27.5], [-0.46, 6.65, 27.74], [-2.85, 5.2, 28.3], [4.12, 4.43, 28.47], [0.49, 6.71, 6.59], [-1.82, 2.8, 6.62], [-4.28, 4.34, 7.32], [2.85, 5.18, 7.47], [-2.86, 2.91, 8.81], [-0.42, 1.94, 8.81], [1.95, 5.13, 9.69], [-0.55, 4.15, 9.83], [0.55, 6.49, 11.05], [-1.93, 2.77, 11.2], [-4.29, 4.29, 12.02], [2.92, 5.27, 12.17], [1.79, 7.62, 13.39], [-0.41, 1.94, 13.54], [1.94, 5.11, 14.37], [-0.56, 4.14, 14.52], [0.56, 6.49, 15.74], [-1.94, 2.76, 15.89], [-4.29, 4.29, 16.72], [2.92, 5.27, 16.87], [1.79, 7.62, 18.09], [-0.41, 1.94, 18.24], [1.94, 5.11, 19.07], [-0.56, 4.14, 19.22], [0.56, 6.49, 20.44], [-1.94, 2.76, 20.6], [-4.29, 4.29, 21.42], [2.92, 5.27, 21.57], [1.79, 7.62, 22.79], [-0.41, 1.94, 22.95], [1.93, 5.12, 23.76], [-0.55, 4.14, 23.91], [0.55, 6.5, 25.13], [-1.98, 2.81, 25.28], [0.37, 8.96, 26.14], [2.85, 5.29, 26.17], [1.77, 7.55, 27.51], [-0.39, 1.96, 27.57], [1.74, 5.22, 28.33], [-0.54, 4.2, 28.45], [-1.66, 3.37, 43.78], [1.5, 3.37, 43.81], [-0.52, 4.94, 42.52], [0.85, 3.37, 42.07], [-2.69, 6.51, 41.39], [-1.52, 4.94, 40.75], [-0.18, 3.37, 40.33], [0.87, 4.93, 38.89], [-2.1, 4.94, 38.89], [-0.17, 3.36, 37.44], [-1.53, 4.93, 37.01], [-2.69, 6.51, 36.36], [0.84, 3.39, 35.72], [-0.52, 4.96, 35.29], [-1.56, 3.38, 33.81], [1.42, 3.37, 33.88], [-0.44, 4.94, 32.47], [0.82, 3.35, 31.97], [-2.63, 6.52, 31.5], [-1.44, 4.96, 30.74], [-0.15, 3.39, 30.34], [3.04, 4.94, 43.78], [-3.2, 4.94, 43.81], [-0.52, 1.8, 42.52], [-3.85, 4.94, 42.07], [-2.69, 3.37, 41.39], [-1.52, 1.8, 40.75], [-0.18, 0.24, 40.33], [0.87, 1.8, 38.89], [2.6, 6.51, 38.89], [-0.17, 0.23, 37.44], [-1.53, 1.8, 37.01], [-2.69, 3.38, 36.36], [-3.86, 4.95, 35.72], [-0.52, 1.83, 35.29], [3.12, 4.96, 33.8], [-3.27, 4.96, 33.89], [-0.5, 1.82, 32.37], [-3.86, 4.96, 32.0], [-2.61, 3.39, 31.43], [-1.44, 1.8, 30.46], [-0.15, 0.22, 30.38], [-1.66, 6.51, 43.78], [1.5, 6.51, 43.81], [-0.52, 8.07, 42.52], [0.85, 6.5, 42.07], [2.01, 4.94, 41.39], [3.18, 3.37, 40.75], [-0.18, 6.5, 40.33], [0.87, 8.07, 38.89], [2.6, 3.37, 38.89], [-0.17, 6.5, 37.44], [3.17, 3.37, 37.01], [2.01, 4.94, 36.36], [0.84, 6.52, 35.72], [-0.52, 8.09, 35.29], [-1.54, 6.53, 33.81], [1.42, 6.53, 33.88], [-0.47, 8.12, 32.46], [0.89, 6.54, 31.92], [2.08, 4.95, 31.45], [3.22, 3.39, 30.7], [-0.24, 6.56, 30.46]], "relaxed_positions_A": [[0.49, 2.01, 6.59], [-1.82, 7.5, 6.62], [0.42, 4.34, 7.32], [-1.85, 5.18, 7.47], [1.84, 2.91, 8.81], [-0.42, 6.64, 8.81], [-2.75, 5.13, 9.69], [-0.55, 8.85, 9.83], [0.55, 1.79, 11.05], [-1.93, 7.47, 11.2], [0.41, 4.29, 12.02], [-1.79, 5.27, 12.17], [1.79, 2.92, 13.39], [-0.41, 6.64, 13.54], [-2.76, 5.11, 14.37], [4.14, 4.14, 14.52], [0.56, 1.79, 15.74], [2.76, 2.76, 15.89], [0.41, 4.29, 16.72], [-1.79, 5.27, 16.87], [1.79, 2.92, 18.09], [-0.41, 6.64, 18.24], [-2.76, 5.11, 19.07], [4.14, 4.14, 19.22], [0.56, 1.79, 20.44], [2.76, 2.76, 20.6], [0.41, 4.29, 21.42], [-1.79, 5.27, 21.57], [1.79, 2.92, 22.79], [-0.41, 6.64, 22.95], [-2.77, 5.11, 23.77], [4.14, 4.13, 23.91], [0.55, 1.78, 25.14], [2.75, 2.77, 25.29], [0.44, 4.28, 26.12], [-1.79, 5.25, 26.21], [1.83, 2.83, 27.5], [-0.47, 6.64, 27.77], [-2.89, 5.18, 28.32], [4.01, 4.41, 28.56], [0.49, 6.71, 6.59], [-1.82, 2.8, 6.62], [-4.28, 4.34, 7.32], [2.85, 5.18, 7.47], [-2.86, 2.91, 8.81], [-0.42, 1.94, 8.81], [1.95, 5.13, 9.69], [-0.55, 4.15, 9.83], [0.55, 6.49, 11.05], [-1.93, 2.77, 11.2], [-4.29, 4.29, 12.02], [2.92, 5.27, 12.17], [1.79, 7.62, 13.39], [-0.41, 1.94, 13.54], [1.94, 5.11, 14.37], [-0.56, 4.14, 14.52], [0.56, 6.49, 15.74], [-1.94, 2.76, 15.89], [-4.29, 4.29, 16.72], [2.92, 5.27, 16.87], [1.79, 7.62, 18.09], [-0.41, 1.94, 18.24], [1.94, 5.11, 19.07], [-0.56, 4.14, 19.22], [0.56, 6.49, 20.44], [-1.94, 2.76, 20.6], [-4.29, 4.29, 21.42], [2.92, 5.27, 21.57], [1.79, 7.62, 22.79], [-0.41, 1.94, 22.95], [1.93, 5.12, 23.77], [-0.56, 4.13, 23.91], [0.54, 6.49, 25.12], [-1.98, 2.8, 25.3], [0.37, 8.97, 26.15], [2.86, 5.28, 26.17], [1.74, 7.56, 27.5], [-0.43, 1.93, 27.63], [1.7, 5.2, 28.31], [-0.59, 4.19, 28.52], [-1.62, 3.39, 43.86], [1.55, 3.39, 43.88], [-0.48, 4.95, 42.59], [0.9, 3.39, 42.14], [-2.65, 6.52, 41.47], [-1.48, 4.95, 40.82], [-0.13, 3.39, 40.41], [0.91, 4.95, 38.97], [-2.06, 4.96, 38.97], [-0.12, 3.38, 37.52], [-1.49, 4.95, 37.09], [-2.65, 6.53, 36.44], [0.88, 3.4, 35.8], [-0.48, 4.98, 35.37], [-1.51, 3.4, 33.88], [1.46, 3.39, 33.96], [-0.4, 4.94, 32.53], [0.88, 3.38, 32.05], [-2.55, 6.54, 31.59], [-1.37, 4.99, 30.77], [-0.08, 3.4, 30.41], [3.08, 4.95, 43.86], [-3.16, 4.96, 43.88], [-0.48, 1.82, 42.59], [-3.81, 4.95, 42.14], [-2.65, 3.39, 41.47], [-1.48, 1.82, 40.82], [-0.13, 0.25, 40.41], [0.91, 1.82, 38.97], [2.64, 6.52, 38.97], [-0.12, 0.24, 37.52], [-1.49, 1.81, 37.09], [-2.65, 3.39, 36.44], [-3.82, 4.97, 35.8], [-0.48, 1.84, 35.37], [3.17, 4.98, 33.89], [-3.23, 4.98, 33.96], [-0.45, 1.83, 32.44], [-3.82, 4.99, 32.06], [-2.54, 3.41, 31.53], [-1.39, 1.82, 30.51], [-0.09, 0.24, 30.43], [-1.62, 6.52, 43.86], [1.55, 6.52, 43.88], [-0.48, 8.09, 42.59], [0.9, 6.52, 42.14], [2.05, 4.95, 41.47], [3.22, 3.39, 40.82], [-0.13, 6.52, 40.41], [0.91, 8.08, 38.97], [2.64, 3.39, 38.97], [-0.12, 6.51, 37.52], [3.21, 3.38, 37.09], [2.05, 4.96, 36.44], [0.88, 6.54, 35.8], [-0.48, 8.11, 35.37], [-1.49, 6.54, 33.88], [1.47, 6.54, 33.97], [-0.41, 8.14, 32.53], [0.95, 6.55, 32.02], [2.15, 4.97, 31.55], [3.3, 3.39, 30.78], [-0.15, 6.56, 30.54]], "largest_force_eV_per_A": 0.068}, "notes_on_the_results": {"warnings": ["Alone, the slab of RuSi has states deep in its gap, as a face that isn't fully reconstructed does. Its bare levels, the dipole and the work may therefore be far from a real surface's, and so may the line-up where the crystals hardly bond.", "The Fermi level has reached r²SCAN's own valence band, whose carriers hold it back, so the barriers are less sure. The edges are read just behind the relaxed atoms."]}, "run_times": ["structure search with the learned potential PET-MAD and D3 (143 atoms): 380 s on 16 vCPUs (AMD EPYC).", "r²SCAN+rVV10 potentials and edges of a bulk crystal in our DFT code (8 atoms): 6 s on 16 vCPUs (AMD EPYC).", "HSE06 band edges of a bulk crystal in our DFT code (8 atoms): 9 s on 16 vCPUs (AMD EPYC).", "r²SCAN+rVV10 relaxation of a slab in our DFT code, 2 runs (80 to 143 atoms): 341 to 637 s each on 16 vCPUs (Intel Xeon).", "r²SCAN+rVV10 single point of a slab in our DFT code (143 atoms): 249 s on 60 vCPUs (Intel Xeon).", "r²SCAN+rVV10 single point of a slab in our DFT code (80 atoms): 261 s on 16 vCPUs (Intel Xeon).", "r²SCAN+rVV10 relaxation of a slab in our DFT code, 3 runs (63 to 143 atoms): 286 to 6,685 s each on 16 vCPUs (Intel Xeon).", "r²SCAN+rVV10 single point of a slab in our DFT code, 2 runs (63 atoms): 285 to 302 s each on 16 vCPUs (Intel Xeon).", "r²SCAN+rVV10 single point of a slab in our DFT code (143 atoms): 1,156 s on 60 vCPUs (Intel Xeon)."]}